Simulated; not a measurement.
{"formula": "SrCmIO6", "space_group": "P-31c", "property": "magnetic ground state among collinear orders", "method": {"name": "r²SCAN", "program": "dft", "known_error": "On compounds of Ce, Yb and the actinides in our tests, it told rightly whether a magnet has a net moment or is an antiferromagnet in 29 of 41, and gave moments to 30 of 43 that have no magnetic order."}, "notes": ["The moments are spins alone, and a site's is that within a sphere whose radius is about 0.4 of its atom's shortest bond.", "The values with spin–orbit coupling rest on a further run, with no atom moved and the spins started along c. All the others leave it out.", "Nearly all the compounds of Cm from which the hull is built are copies of like elements' compounds, so a missing competing phase is likelier than usual.", "The gap in r²SCAN is typically 20 to 30% too narrow, by our tests.", "With spin–orbit coupling a gap in r²SCAN is usually too narrow, so it needn't be nearer the real one than the gap without."], "caution": "Some of these results are doubtful; see the notes after them.", "values": {"magnetic_order": "antiferromagnetic", "kind_of_order_is_decided_in_this_method": true, "net_moment_μB_per_formula_unit": 0.0, "site_moments_μB": {"Cm": [6.4, -6.4]}, "with_spin_orbit": {"sizes_of_spin_moments_μB": {"Cm": 6.21}}, "without_it_on_the_same_k_points": {"sizes_of_spin_moments_μB": {"Cm": 6.4}}, "list_of_orders": [{"order": "the ground state's order (spins opposed in 2/3 of the Cm–Cm pairs at 5.76 Å and 1/3 at 5.92 Å)", "energy_meV_per_magnetic_atom": -2.0}, {"order": "spins opposed in 2/3 of the Cm–Cm pairs at 5.76 Å and 2/3 at 5.92 Å", "energy_meV_per_magnetic_atom": -2.0}, {"order": "spins opposed in 2/3 of the Cm–Cm pairs at 5.76 Å and half at 5.92 Å", "energy_meV_per_magnetic_atom": -2.0}, {"order": "spins opposed in none of the Cm–Cm pairs at 5.76 Å and all at 5.92 Å", "energy_meV_per_magnetic_atom": -0.1}, {"order": "parallel spins", "energy_meV_per_magnetic_atom": 0}]}, "structure": {"cell": {"a": 5.764, "c": 9.795}, "sites": [["Sr", "2b", 0, 0, 0], ["Cm", "2c", "1/3", "2/3", 0.25], ["I", "2d", "2/3", "1/3", 0.25], ["O", "12i", 0.0598, 0.4001, 0.641]], "relaxed_in": "r²SCAN", "starting_structure": "a guess, made by putting other elements into another crystal's structure, with its cell estimated from like compounds, by learned potentials and a fit to DFT's volumes"}, "ground_state": {"method": "r²SCAN", "program": "dft", "energy_above_hull_meV_per_atom": 27}, "notes_on_the_results": {"notes": ["By their coarse meshes of k-points, the list's energies can be several meV off.", "Spins are opposed in 2/3 of the Cm–Cm pairs at 5.76 Å and in 1/3 at 5.92 Å. The spins form (100) layers 1.7 to 3.3 Å apart, two up and two down.", "This is the lowest state found from six collinear starts. The list's distances and energies, per Cm, are from rougher runs with fewer k-points, on the structure relaxed from parallel spins. With the full k-points, and relaxed only where that promised a gain, this state lies 2.0 meV per Cm below parallel spins. Relaxing this order promised next to no gain, so its structure is the one to which the parallel start relaxed. The list leaves out further states, from 0.0 up.", "The ground state's band edges weren't searched for again with spin–orbit coupling, so its gap with that may be too wide."]}}